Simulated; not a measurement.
{"series": "Thermal ALD from TiI4 and Al(N(CH3)2)3 and then H2", "what_changes": "the film or its face", "about": "These values are gathered from the members' own records, and the series may have further members that aren't given here. A pair of members is compared in the methods that have both. The methods disagree on it if two put it in opposite orders, each by more than any stated margin, and it's otherwise too close to tell if one is within that margin. Signs are counted likewise. A percentage is null where the mean size is within the margin. Agreement between methods doesn't show that they're right.", "quantities": [{"quantity": "the width of the film's window of self-limited growth up to 400 °C, in K (25 for each temperature in it)", "methods_and_checks": ["Our own mean-field simulations of thermal ALD on one face of the film, every 25 °C from 50 to 650 °C, with rate constants from plane-wave DFT: rev-vdW-DF2's structures and vibrations, and each functional's single points. Doses are 10 Pa of the precursor for 2 s and 100 Pa of each co-reactant for 10 s. optB88-vdW is close kin to rev-vdW-DF2, and RPBE has no dispersion, which can give a molecule a false barrier to landing. The model has only the film's own surface and buries free carbon only where a quantity says so, so it can miss the decomposition that ends a real window. It assumes that by-products never return, so that an uphill cycle can run, that a dose of Si or B limits itself, and that just one layer of a compound film can react in a cycle, and mixes freely. It also assumes that H and a co-reactant's own species don't crowd the precursor's, though in DFT's layers they do. Many windows rest on that, so a note gives rev-vdW-DF2's value with shared crowding where it differs. Each cycle has its own list of steps, whose choice can change a carbon-bearing precursor's growth hundreds of times, and decide whether there is any. A full layer can jam, since a step's products need their whole size in it, which can give a false lack of growth. Growth can be very sensitive to those sizes: making one residue 7% smaller cut one cycle's a hundredfold, and giving fragments that differ only in H their own sizes, in place of one, moved some onsets by over 200 K, in several functionals alike. Growth counts as the film's where it's near its composition, the precursor doesn't go on depositing with its residues, and no one foreign solid stays favoured, with over one atom a nm² of its foreign elements on the face, through all the doses (in unlimited growth, the precursor's) of the last cycle, or of most of the last ones where they swing. One usually is after some dose, so a real film may be impure. Growth doesn't count as self-limited where a longer dose of the precursor, or of a co-reactant with Al or Zn, was found to raise the deposit steeply, to several layers. All four functionals put every checked deposition from a halide, a carbonyl or RuO4 too far uphill, by about half of its enthalpy's mean size, so a lack of growth, or etching, may be false even where they agree. This model missed our pass mark against published processes (70% of each outcome right, and temperatures within 50 K, better than guessing their median and 75% in order). So did an earlier version, whose cases guided its changes. It ran at its own doses, on flat faces, and is fitted to no case, but wasn't built blind to any. Growth counted, self-limited or not, at any temperature that the paper tried, unless one foreign solid stayed favoured. The figures are rev-vdW-DF2's. Its new cases are too few for a pass. Of 6 processes that grew the metal, it grew it in 3, but all of those are just old cases with one more dose. In 6 that grew an oxide or a nitride, it grew no metal, but nothing else either. For 7 precursors, its temperatures of decomposition were a mean 219 K from the published ones (42% of the absolute temperature; +162 K with its sign), or 120 K (23%; +40 K) if their carbon can become graphite, against 85 K for guessing their median. Many of the published ones are only upper bounds, and one is disputed. On the old cases, which are no test of the changes, it grew the metal in 19 of the 24 that did (RPBE in 4, and rev-vdW-DF2 in 2 if every adsorbate crowds every other), and wrongly in 3 of the 11 that didn't. It was off by 78 K (16%; +58 K) in 18 lowest reported temperatures of growth, against 47 K for guessing, and by 267 K (50%; +255 K) in 8 of decomposition, or 126 K (24%; +37 K) with graphite, against 86 K. Temperatures outside 50 to 650 °C count as those ends, and without graphite 9 of the 15 precursors didn't decompose below 650 °C. Most of the processes that grew the metal burn the ligands of Ru, Rh or Ir, and none confirms the model's growth from a chloride, or of a silicide or an aluminide. The model also missed our pass mark on published processes for Co, Cu, Ni, Pt, W and four nitrides, with no silicide or aluminide among them. They were listed beforehand, but the model was then changed after runs on closely related cycles, and a few weren't calculated. In rev-vdW-DF2 it grew the metal in 13 of 15 that did (7 if every adsorbate crowds every other, and 4 in RPBE), though two of those were only a Cu precursor's own decomposition. The count stayed at 13 until more of nitrogen's steps were added, which made it 14, but that came after these results had been seen, so the gain is no test. It grew the metal in just 2 of 12 more that had been set aside as poorer tests. It grew a conducting nitride in 2 of 10 that did, and only from 450 °C. Of 28 that gave an oxide, another nitride or nothing, it wrongly grew the conductor in 11 (4 with that crowding), and nothing in 14. With O₂ or O₃ as the only co-reactant, all 12 processes of Co, Cu, Ni and W really gave oxides, but it gave the metal in 7. It was off by a mean 122 K (23% of the absolute temperature; +89 K with its sign) in 11 lowest reported temperatures of growth, most of all on the nitrides, against 79 K for guessing their median. In 11 temperatures of decomposition, many only bounds and none on Cu or Ni, it was off by 264 K (51%; +264 K), or 135 K (26%; +84 K) with graphite, against 66 K. Those figures count as 650 °C the 2 that didn't grow below that, and the 7 that didn't decompose (1 with graphite)."], "members": [{"member": "Al₃Ti(110)", "note": "TiI3 (which is assumed to be as volatile as TiBr3) leaves as fast as its vapour pressure in the model allows at 200 to 250 °C in r²SCAN+rVV10; 200 to 225 °C in optB88-vdW. That rate is an upper bound, and the pressure can be several powers of ten off, so any etching, onset or end of growth there is unsure. In rev-vdW-DF2 at 375 to 400 °C a dose converts or removes nearly all of the main solid in the one layer within reach, so with a deeper reach it might go on. Near or below the simulated amounts of C* and N*, DFT's layers rebuild the face or react, so their saturation is unsure, and a real face may go on reacting.", "rev-vdW-DF2": 0.0, "r²SCAN+rVV10": 0.0, "optB88-vdW": 0.0, "RPBE": 0.0}, {"member": "γ-TiAl(110)", "note": "TiI3 (which is assumed to be as volatile as TiBr3) leaves as fast as its vapour pressure in the model allows at 200 to 225 °C in r²SCAN+rVV10; 200 to 225 °C in optB88-vdW. That rate is an upper bound, and the pressure can be several powers of ten off, so any etching, onset or end of growth there is unsure. Near or below the simulated amounts of C* and N*, DFT's layers rebuild the face or react, so their saturation is unsure, and a real face may go on reacting.", "rev-vdW-DF2": 0.0, "r²SCAN+rVV10": 0.0, "optB88-vdW": 0.0, "RPBE": 0.0}], "agreement": {"margin": 25.0, "all methods but RPBE": {"on_each_member's_sign": {"agree": 0, "disagree": 0, "too_close_to_tell": 2}, "on_each_pair's_order": {"agree": 0, "disagree": 0, "too_close_to_tell": 1}}, "all methods": {"on_each_member's_sign": {"agree": 0, "disagree": 0, "too_close_to_tell": 2}, "on_each_pair's_order": {"agree": 0, "disagree": 0, "too_close_to_tell": 1}}, "r²SCAN+rVV10 against rev-vdW-DF2": {"on_each_member's_sign": {"agree": 0, "disagree": 0, "too_close_to_tell": 2}, "on_each_pair's_order": {"agree": 0, "disagree": 0, "too_close_to_tell": 1}, "mean_difference": 0.0, "mean_absolute_difference_as_percent_of_the_mean_size": null, "mean_absolute_difference_in_changes_between_members_as_percent_of_their_mean_size": null}, "optB88-vdW against rev-vdW-DF2": {"on_each_member's_sign": {"agree": 0, "disagree": 0, "too_close_to_tell": 2}, "on_each_pair's_order": {"agree": 0, "disagree": 0, "too_close_to_tell": 1}, "mean_difference": 0.0, "mean_absolute_difference_as_percent_of_the_mean_size": null, "mean_absolute_difference_in_changes_between_members_as_percent_of_their_mean_size": null}, "RPBE against rev-vdW-DF2": {"on_each_member's_sign": {"agree": 0, "disagree": 0, "too_close_to_tell": 2}, "on_each_pair's_order": {"agree": 0, "disagree": 0, "too_close_to_tell": 1}, "mean_difference": 0.0, "mean_absolute_difference_as_percent_of_the_mean_size": null, "mean_absolute_difference_in_changes_between_members_as_percent_of_their_mean_size": null}}}]}